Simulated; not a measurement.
{"property": "how strain changes a point defect's energies", "host": "wurtzite AlN", "formula": "AlN", "defect": "Sc on a site of Al", "symbol": "Sc_Al", "method": "Plane-wave PAW DFT, in a supercell of 160 sites with one k-point away from Γ, Gaussian smearing of 0.01 eV and no symmetry, at 0 K and without vibrations, dispersion or spin–orbit coupling. Each charge starts from its own lowest site, structure and spin, which a search of many sites, rebonded shapes and random moves had found in r²SCAN and HSE06, without strain and with an older build. HSE06 relaxed the atoms to 0.005 eV/Å without strain, and to 0.01 at each strain of the series. DD-r²SCAN and r²SCAN each moved the atoms again, without strain. Each method has its own lattice and elastic constants, and its cutoff's middle is 510 eV in HSE06, 570 eV in DD-r²SCAN and 570 eV in r²SCAN. DD-r²SCAN is a dielectric-dependent global hybrid on r²SCAN, whose 23.6% of exact exchange is the inverse of r²SCAN's optical permittivity. G₀W₀ gives only the slope of the host's gap, on r²SCAN's orbitals and lattice and among 6×6×2 k-points, and warned that its gap or screening isn't converged. Each relaxed cell was searched for lower electronic states. A strained one starts from the unstrained structure and magnetic order, so another form may come lower under strain. Dipoles come from the stress less the perfect supercell's, averaged over the defect's own symmetry.", "known_error": "Against measurements, and as a share of their mean size, HSE06 missed the volumes of 12 dopants in Si, Ge, GaAs and diamond by 20% on average, the pressure shifts of 16 levels in Si, Ge, GaAs and InP by 19%, and the traceless dipoles of 6 defects in Si and diamond by 26%, with every clear sign right. Most of those levels' shifts are largely the band's own. No other host was checked, and so no oxide or nitride.", "definitions": "Strain and stress are positive in tension. The conventional cell's a lies along x and its b in the plane of x and y, and tensors are listed as xx, yy, zz, yz, xz and xy. The elastic dipole is minus the formation energy's slope in the strain, with the atoms' chemical potentials fixed. The relaxation volume is that energy's slope in the pressure, where 1 Å³ is 6.24 meV/GPa. It's the crystal's change of volume at a fixed number of sites. An atom's listed neighbours are only its nearest, and may leave out bonds that are over about a tenth longer. Under biaxial strain the crystal is a film on the named plane with a free face, and under uniaxial stress a bar along the named direction with free sides, both by linear elasticity. The values hold only for the printed form and its copies under the host's symmetry. Any form on an unlike site or along an unlike bond (basal instead of along c, or the reverse) wasn't strained, though it can lie close in energy and have slopes of the other sign.", "notes": [], "host_crystal": {"space_group": "P6_3mc", "a_b_c_Å": {"HSE06": [3.105, 3.105, 4.968], "DD-r²SCAN": [3.094, 3.094, 4.951], "r²SCAN": [3.107, 3.107, 4.979]}, "volume_per_atom_Å3": {"HSE06": 10.37, "DD-r²SCAN": 10.26, "r²SCAN": 10.41}, "bulk_modulus_GPa": {"HSE06": 212, "DD-r²SCAN": 220, "r²SCAN": 210}, "elastic_constants_in_HSE06_GPa": {"C11": 406, "C12": 140, "C13": 110, "C33": 381, "C44": 123, "C66": 133}, "band_gap_eV": {"HSE06": 5.62, "DD-r²SCAN": 6.79, "r²SCAN": 4.91}, "gap_under_pressure_meV_per_GPa": {"HSE06": 43.7, "DD-r²SCAN": 43.8, "r²SCAN": 42.1, "G₀W₀": 47.5}}, "states": [{"charge": 0, "net_spin_μB": 0, "structure_in_HSE06": {"point_group_within_0.1_Å": "3m", "in_words": "One Sc has 4 N at 2.03 to 2.07 Å, and lies on a site of Al, which in the perfect crystal has 4 neighbours at a mean 1.89 Å.", "nearest_atoms_Å": ["Sc 0.00 0.00 0.00", "N 1.69 0.98 -0.57", "N -1.69 0.98 -0.57", "N 0.00 -1.95 -0.57", "N 0.00 0.00 2.07"]}, "Bader_charges_and_volumes_in_HSE06": "Sc +1.93 e and 8.9 Å³; the perfect host's Al +2.48 e and 3.7 Å³; the perfect host's N -2.48 e and 17.0 Å³", "elastic_dipole_eV": {"HSE06": [10.9, 10.9, 6.5, 0.0, 0.0, 0.0], "DD-r²SCAN": [11.5, 11.5, 6.8, 0.0, 0.0, 0.0], "r²SCAN": [10.8, 10.8, 6.5, 0.0, 0.0, 0.0]}, "relaxation_volume_Å3": {"HSE06": 7.0, "DD-r²SCAN": 7.1, "r²SCAN": 7.0}, "slopes_of_the_formation_energy": {"meV_per_%_of_biaxial_strain": {"(0 0 1)": {"HSE06": -180, "DD-r²SCAN": -191, "r²SCAN": -180}}, "meV_per_%_of_strain_under_uniaxial_stress": {"[1 0 0]": {"HSE06": -64, "DD-r²SCAN": -68, "r²SCAN": -64}}}}], "agreement_of_the_methods": "Each of the defect's volumes and slopes has 3 methods. Of the 3 that aren't close to zero, they agree on every sign, and their range is a median 6% of the largest size.", "series_in_HSE06": {"hydrostatic_pressure": {"volume_change_%": [-1.5, 0.0, 1.5], "pressure_GPa": [3.27, 0.0, -3.08], "band_gap_eV": [5.761, 5.623, 5.485], "charge_0": {"change_in_formation_energy_meV": [140, 0, -136], "mean_distance_from_Sc_to_its_4_nearest_N_Å": [2.033, 2.042, 2.051]}}, "biaxial_strain_on_(0 0 1)": {"strain_%": [-2.0, -1.0, 0.0, 1.0, 2.0], "stress_GPa": [-10.51, -5.05, 0.0, 4.65, 8.92], "volume_change_per_unit_strain": 1.42, "band_gap_eV": [6.014, 5.84, 5.623, 5.405, 5.189], "charge_0": {"change_in_formation_energy_meV": [349, 178, 0, -182, -367], "mean_distance_from_Sc_to_its_4_nearest_N_Å": [2.022, 2.032, 2.042, 2.052, 2.064]}}, "uniaxial_stress_along_[1 0 0]": {"strain_%": [-1.0, 0.0, 1.0], "stress_GPa": [-3.53, 0.0, 3.35], "volume_change_per_unit_strain": 0.51, "band_gap_eV": [5.698, 5.623, 5.544], "charge_0": {"change_in_formation_energy_meV": [62, 0, -66], "mean_distance_from_Sc_to_its_4_nearest_N_Å": [2.038, 2.042, 2.046]}}}, "run_times": ["HSE06 relaxation and search for lower states of the perfect supercell, in the DFT code (160 atoms): 27 s on one H200.", "HSE06 relaxation and search for lower states, in the DFT code (160 atoms): 28 s on one H200.", "HSE06 relaxations and searches for lower states under strain of the perfect supercell, in the DFT code, 3 runs (160 atoms): 37 to 61 s each on one H200.", "HSE06 relaxations and searches for lower states under strain, in the DFT code (160 atoms): 143 s on one H200.", "DD-r²SCAN relaxation and search for lower states of the perfect supercell, in the DFT code (160 atoms): 27 s on one H200.", "DD-r²SCAN relaxation and search for lower states, in the DFT code (160 atoms): 40 s on one H200.", "r²SCAN relaxation and search for lower states of the perfect supercell, in the DFT code (160 atoms): 79 s on 8 vCPUs (AMD EPYC).", "r²SCAN relaxation and search for lower states, in the DFT code (160 atoms): 73 s on 8 vCPUs (AMD EPYC)."]}